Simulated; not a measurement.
{"series": "Pairs of Al on a site of Mg with a defect on a site of Mg in rock-salt MgO, at the charge +2", "what_changes": "the partner", "about": "These values are gathered from the members' own records, and the series may have further members that aren't given here. A pair of members is compared in the methods that have both. The methods disagree on it if two put it in opposite orders, each by more than any stated margin, and it's otherwise too close to tell if one is within that margin. Signs are counted likewise. A percentage is null where the mean size is within the margin. Agreement between methods doesn't show that they're right.", "quantities": [{"quantity": "the relaxation volume with the Fermi level tied to the conduction band's edge, in Å³", "methods_and_checks": ["Plane-wave PAW DFT, from supercells' stresses, with each method on its own lattice. Against measurements, and as a share of their mean size, HSE06 missed the volumes of 12 dopants in Si, Ge, GaAs and diamond by 20% on average, the pressure shifts of 16 levels in Si, Ge, GaAs and InP by 19%, and the traceless dipoles of 6 defects in Si and diamond by 26%, with every clear sign right. Most of those levels' shifts are largely the band's own. No other host was checked, and so no oxide or nitride."], "members": [{"member": "B on a site of Mg", "HSE06": 20.6, "DD-r²SCAN": 20.2, "r²SCAN": 19.7}, {"member": "Ga on a site of Mg", "note": "In the search this pair lay above its separated parts at every Fermi level, so it isn't bound, and would last only while they can't move.", "HSE06": 18.2, "DD-r²SCAN": 18.0, "r²SCAN": 17.5}], "agreement": {"margin": 0.7, "all methods": {"on_each_member's_sign": {"agree": 2, "disagree": 0}, "on_each_pair's_order": {"agree": 1, "disagree": 0}}, "DD-r²SCAN against HSE06": {"on_each_member's_sign": {"agree": 2, "disagree": 0}, "on_each_pair's_order": {"agree": 1, "disagree": 0}, "mean_difference": -0.3, "mean_absolute_difference_as_percent_of_the_mean_size": 1.5, "mean_absolute_difference_in_changes_between_members_as_percent_of_their_mean_size": 8.3}, "r²SCAN against HSE06": {"on_each_member's_sign": {"agree": 2, "disagree": 0}, "on_each_pair's_order": {"agree": 1, "disagree": 0}, "mean_difference": -0.8, "mean_absolute_difference_as_percent_of_the_mean_size": 4.1, "mean_absolute_difference_in_changes_between_members_as_percent_of_their_mean_size": 8.3}}}]}